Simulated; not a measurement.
{"material": "I-42d CuGaS₂(110) on R3m GeTe(11-20)", "family": "junctions of semiconductors and insulators", "design": {"substrate": "GeTe", "film": "CuGaS2", "fit": 1}, "method": "One abrupt interface between two stoichiometric slabs in vacuum, at 0 K, with the film strained to the substrate. Indices are on the axes of each space group's standard setting. Each crystal was relaxed beforehand in r²SCAN+rVV10 in VASP. The learned potential PET-MAD ranked its faces and endings, and with D3 chose the arrangement, and but for magnetic metals and some other magnets set the film's thinning and inner displacements and each slab's far face, which DFT holds as they are. r²SCAN+rVV10 in our DFT code (PAW, 480 eV, dipole correction) relaxed up to 6 Å on each side of the interface, and the same atoms of each slab alone, for up to three pairs of endings. The values are those of the pair with the highest work of separation less the cost of its two cuts, which is the potential's less what the bare slabs gain in DFT. A further search with PET-MAD and D3 then tried the film's other turns and mirror images, with the endings that had ranked first. The best placing of each was relaxed in the same way. They're ranked against single points of the first search's leading pair on that build, whose relaxed bare substrate they use where they share it. Another orientation is ranked by its joined cell's energy, as far as that holds with and without the change in the bare film's. A lead of under 0.05 J/m² counts as a tie, or under 0.2 where a cell has rearranged. Band edges are those of the unstrained bulk crystals in HSE06, plus any spin–orbit shift, lined up by the atoms' potentials in each slab's middle, and followed to the interface along any field there. The spin–orbit shifts of GeTe are HSE06's own, on that build. They're how far the whole zone's edges move, against the mean potential, when the coupling is turned on. The spin–orbit shifts of CuGaS₂ are from r²SCAN in VASP.", "check_against_measurements": {"summary": "The valence offsets were compared with published measurements on 103 pairs, whatever face was measured, and the conduction offsets on 40, many of them derived from measured gaps. They were 0.91 and 0.93 eV off (root mean square). Half of the valence offsets were within 0.38 eV, but 19 missed by over 1 eV, and the worst by 3.9 eV. Sorted afterwards, those with a face that is said to be made neutral by a partly filled plane, or with a warning of a field, did no better than predicting no change, and those with a gap of over 6 eV were about 1.2 eV off. The work and the dipole are unchecked. About a fifth of the library was added after this comparison: most of its magnets, ordered alloys and semimetals, every crystal of over 24 atoms, and those with Pr, Nd or a noble gas.", "properties": {"valence offset": {"bar": "missed, with a mean error in a change of 0.92 eV, against a bar of 0.35 and 1.76 for predicting no change", "least_change_taken_as_resolved": "0.95 eV"}, "conduction offset": {"bar": "missed, with a mean error in a change of 0.70 eV, against a bar of 0.35 and 1.42 for predicting no change", "least_change_taken_as_resolved": "0.95 eV"}}}, "known_limit": "Our DFT code often warns that a k-mesh, which is shifted off Γ, lacks the crystal's symmetry. For 107 bulk crystals with that warning, the HSE06 gaps were within 0.1 eV of VASP's. Its effect on the slabs is untested.", "warnings": ["Nothing tests how far the two crystals would react in time, or whether this interface could be grown. Other faces, endings or oxygen contents can give very different values."], "caution": "Some of these results are doubtful; see the notes after them.", "substrate": {"formula": "GeTe", "space_group": "R3m", "lattice_lengths_A": [4.177, 4.177, 10.751], "face": "(11-20)", "cells_in_the_ending": 1, "outer_planes_before_relaxing": "GeTe, GeTe at 2.1 Å", "on_the_relaxed_bare_face": "each element's outermost atom lies at a depth of 0.0 Å for Te and 0.2 Å for Ge", "hse06_gap_eV": 0.6, "r2scan_rvv10_gap_without_spin_orbit_coupling_eV": 0.53, "spin_orbit_coupling_included": true, "bare_ionisation_energy_eV": 4.64, "bare_electron_affinity_eV": 4.04}, "film": {"formula": "CuGaS2", "space_group": "I-42d", "lattice_lengths_A": [5.306, 5.306, 10.462], "face": "(110)", "cells_in_the_ending": 1, "outer_planes_before_relaxing": "CuGaS₂, CuGaS₂ at 1.9 Å", "on_the_relaxed_bare_face": "each element's outermost atom lies at a depth of 0.0 Å for S, 0.8 Å for Cu and 0.8 Å for Ga", "note": "The lattice lengths are the unstrained crystal's, and the bare levels the strained film's.", "hse06_gap_eV": 2.18, "r2scan_rvv10_gap_without_spin_orbit_coupling_eV": 1.28, "spin_orbit_coupling_included": true, "bare_ionisation_energy_eV": 6.02, "bare_electron_affinity_eV": 3.84}, "fit": "2 cells of CuGaS₂(110) on 3 of GeTe(11-20), in 77.8 Å² and 162 atoms; the film is strained by +1.5% and −2.4% in the plane and +0.7% along its normal", "values": {"valence_offset_eV": -0.95, "conduction_offset_eV": 0.63, "work_of_separation_J_per_m2": 0.46, "shortest_distance_across_A": 2.46, "interface_dipole_eV": 0.43, "alignment": "straddling (type I), with the lower conduction edge in GeTe and the higher valence edge in GeTe"}, "standard_errors": {}, "definitions": {"valence_offset_eV": "The film's valence edge less the substrate's.", "conduction_offset_eV": "The film's conduction edge less the substrate's.", "work_of_separation_J_per_m2": "The energy to part the interface into two relaxed slabs, with the film still strained.", "shortest_distance_across_A": "The shortest distance between an atom of the substrate and one of the film.", "interface_dipole_eV": "How far joining raises the film's levels against the substrate's, from where a common vacuum level puts them."}, "search": ["the learned potential PET-MAD, with D3's dispersion, relaxed 32 placings in its first search and 32 more in its further one, and has a work of separation of 0.49 J/m² for the reported placing", "GeTe ends, before relaxing and in one cell of its face, in GeTe, GeTe at 2.1 Å", "CuGaS₂ ends, before relaxing and in one cell of its face, in CuGaS₂, CuGaS₂ at 1.9 Å"], "other_endings": ["in the same functional, on the earlier build, with the film mirrored or reversed, which ranks 0.16 J/m² behind: valence offset −0.92 eV, conduction offset +0.66 eV, dipole +0.42 eV and work of separation 0.30 J/m², with S–Ge nearest across (its joined cell's furthest atom, of Ge, moved 0.77 Å; less sure, for next to no gap in the joined cell)"], "bonding": "shortest distance across 2.46 Å (S–Ge, the film's atom first); contacts within 1.17 times their covalent radii and 0.7 Å of both atoms' shortest: S–Ge 2.6 per nm² at 2.46–2.51 Å, Cu–Ge 1.3 per nm² at 2.60 Å, Ga–Te 2.6 per nm² at 2.65–2.71 Å", "structure": {"cell_A": [[4.6, 6.002, 0.0], [-8.358, 6.002, 0.0], [0.0, 0.0, 60.48]], "symbols": "Ge Te Ge Te Ge Te Ge Te Ge Te Ge Te Ge Te Ge Te Ge Te Ge Te Ge Te Ge Te Ge Te Ge Te Ge Te Ge Te Ge Te Ge Te Ge Te Ge Te Ge Te Ge Te Ge Te Ge Te Ge Te Ge Te Ge Te Ge Te Ge Te Ge Te Ge Te Ge Te Ge Te S Cu Ga S S Cu Ga S S Cu Ga S S Cu Ga S S Cu Ga S S Cu Ga S S Cu Ga S S Cu Ga S S Cu Ga S S Cu Ga S S Cu Ga S S Cu Ga S S Cu Ga S S Cu Ga S S Cu Ga S S Cu Ga S S Cu Ga S S Cu Ga S S Cu Ga S S Cu Ga S S Cu Ga S S Cu Ga S S Cu Ga S S Cu Ga S", "substrate_atoms": 66, "positions_from_the_learned_potential_A": [[-4.34, 6.07, 8.2], [0.07, 8.76, 7.93], [-1.96, 8.94, 9.81], [-6.56, 5.78, 10.01], [-4.13, 6.08, 12.28], [0.1, 8.8, 12.2], [-1.76, 8.99, 14.26], [-6.51, 5.79, 14.26], [-4.06, 5.99, 16.35], [0.11, 8.8, 16.35], [-1.76, 8.99, 18.44], [-6.51, 5.79, 18.44], [-4.06, 5.99, 20.53], [0.11, 8.8, 20.53], [-1.76, 8.99, 22.62], [-6.51, 5.79, 22.62], [-4.22, 6.02, 24.74], [0.15, 8.8, 24.59], [-1.81, 9.06, 26.62], [-6.48, 5.83, 26.85], [-3.97, 6.0, 29.26], [0.07, 8.87, 28.49], [4.3, 6.07, 8.2], [-4.25, 8.76, 7.93], [2.08, 2.94, 9.81], [2.08, 5.78, 10.01], [-0.09, 0.08, 12.28], [-4.22, 8.8, 12.2], [2.28, 2.99, 14.26], [2.13, 5.79, 14.26], [4.58, 5.99, 16.35], [-4.21, 8.8, 16.35], [2.28, 2.99, 18.44], [2.13, 5.79, 18.44], [4.58, 5.99, 20.53], [-4.21, 8.8, 20.53], [2.28, 2.99, 22.62], [2.13, 5.79, 22.62], [-0.0, 0.07, 24.77], [-4.31, 8.8, 24.77], [-6.08, 8.95, 26.96], [2.04, 5.78, 26.89], [4.2, 6.03, 29.0], [-3.82, 8.77, 28.92], [-0.02, 6.07, 8.2], [-0.21, 2.76, 7.93], [-2.24, 2.94, 9.81], [-2.24, 5.78, 10.01], [0.19, 6.08, 12.28], [-0.18, 2.79, 12.2], [-2.04, 2.99, 14.26], [-2.19, 5.79, 14.26], [0.26, 5.99, 16.35], [-0.17, 2.79, 16.35], [-2.04, 2.99, 18.44], [-2.19, 5.79, 18.44], [0.26, 5.99, 20.53], [-0.17, 2.79, 20.53], [-2.04, 2.99, 22.62], [-2.19, 5.79, 22.62], [0.21, 5.99, 24.64], [-0.07, 2.81, 24.67], [-2.26, 2.93, 26.95], [-2.18, 5.76, 27.1], [0.06, 6.17, 28.84], [-0.7, 2.75, 29.25], [-5.49, 5.75, 52.23], [-1.32, 9.59, 51.7], [2.91, 6.79, 51.69], [-1.29, 2.74, 52.55], [0.14, 8.68, 50.29], [-2.18, 3.23, 50.51], [-6.57, 6.4, 50.35], [-2.23, 5.6, 50.32], [-1.26, 2.67, 48.45], [3.17, 6.38, 48.45], [-0.96, 9.42, 48.43], [-5.48, 5.69, 48.44], [-2.22, 5.68, 46.55], [-0.05, 6.39, 46.55], [-2.33, 3.4, 46.56], [0.09, 8.67, 46.55], [-5.45, 5.67, 44.66], [-0.99, 9.39, 44.67], [3.21, 6.4, 44.66], [-1.28, 2.68, 44.66], [0.08, 8.68, 42.78], [-2.35, 3.39, 42.77], [-0.03, 6.4, 42.78], [-2.21, 5.67, 42.78], [-1.27, 2.67, 40.89], [3.19, 6.39, 40.89], [-0.97, 9.41, 40.88], [-5.46, 5.68, 40.89], [-2.22, 5.68, 39.0], [-0.05, 6.39, 38.99], [-2.33, 3.4, 39.0], [0.09, 8.67, 39.0], [-5.45, 5.67, 37.11], [0.89, 3.39, 37.11], [3.21, 6.4, 37.1], [-1.28, 2.68, 37.11], [0.1, 8.67, 35.29], [-2.34, 3.4, 35.22], [-0.02, 6.4, 35.22], [-2.2, 5.69, 35.2], [-1.27, 2.72, 33.33], [3.18, 6.45, 33.36], [0.91, 3.4, 33.35], [-5.39, 5.67, 33.38], [-2.36, 5.69, 31.22], [-0.31, 6.45, 31.6], [-2.29, 3.4, 31.38], [0.14, 8.66, 31.59], [0.99, 5.75, 52.23], [0.56, 3.58, 51.7], [-3.57, 6.79, 51.69], [-3.17, 8.74, 52.55], [2.02, 2.67, 50.29], [-4.06, 9.23, 50.51], [-0.09, 6.4, 50.35], [4.25, 5.6, 50.32], [-3.14, 8.67, 48.45], [-3.3, 6.38, 48.45], [0.92, 3.42, 48.43], [1.0, 5.69, 48.44], [4.26, 5.68, 46.55], [-6.53, 6.39, 46.55], [-4.21, 9.41, 46.56], [1.97, 2.67, 46.55], [1.03, 5.67, 44.66], [0.89, 3.39, 44.67], [-3.27, 6.4, 44.66], [-3.16, 8.68, 44.66], [1.96, 2.68, 42.78], [-4.23, 9.39, 42.77], [-6.51, 6.4, 42.78], [4.27, 5.67, 42.78], [-3.15, 8.67, 40.89], [-3.29, 6.39, 40.89], [0.91, 3.4, 40.88], [1.02, 5.68, 40.89], [4.26, 5.68, 39.0], [-6.53, 6.39, 38.99], [-4.21, 9.41, 39.0], [1.97, 2.67, 39.0], [1.03, 5.67, 37.11], [-0.99, 9.39, 37.11], [-3.27, 6.4, 37.1], [-3.16, 8.68, 37.11], [1.98, 2.69, 35.25], [-4.19, 9.38, 35.18], [-6.51, 6.43, 35.24], [4.28, 5.67, 35.21], [-3.12, 8.66, 33.28], [-3.2, 6.37, 33.23], [-0.94, 9.4, 33.4], [1.01, 5.68, 33.3], [4.19, 5.71, 31.44], [-6.78, 6.55, 31.9], [-4.28, 9.45, 31.46], [1.92, 2.71, 31.47]], "relaxed_positions_A": [[-4.34, 6.07, 8.2], [0.07, 8.76, 7.93], [-1.96, 8.94, 9.81], [-6.56, 5.78, 10.01], [-4.13, 6.08, 12.28], [0.1, 8.8, 12.2], [-1.76, 8.99, 14.26], [-6.51, 5.79, 14.26], [-4.06, 5.99, 16.35], [0.11, 8.8, 16.35], [-1.76, 8.99, 18.44], [-6.51, 5.79, 18.44], [-4.06, 5.99, 20.53], [0.11, 8.8, 20.53], [-1.76, 8.99, 22.62], [-6.51, 5.79, 22.62], [-4.21, 6.03, 24.71], [0.16, 8.79, 24.56], [-1.8, 9.08, 26.55], [-6.51, 5.85, 26.82], [-3.95, 6.0, 29.31], [0.05, 8.9, 28.44], [4.3, 6.07, 8.2], [-4.25, 8.76, 7.93], [2.08, 2.94, 9.81], [2.08, 5.78, 10.01], [-0.09, 0.08, 12.28], [-4.22, 8.8, 12.2], [2.28, 2.99, 14.26], [2.13, 5.79, 14.26], [4.58, 5.99, 16.35], [-4.21, 8.8, 16.35], [2.28, 2.99, 18.44], [2.13, 5.79, 18.44], [4.58, 5.99, 20.53], [-4.21, 8.8, 20.53], [2.28, 2.99, 22.62], [2.13, 5.79, 22.62], [-0.0, 0.09, 24.76], [-4.3, 8.79, 24.77], [-6.05, 8.92, 26.95], [2.02, 5.74, 26.87], [4.18, 6.02, 28.96], [-3.77, 8.74, 28.93], [-0.02, 6.07, 8.2], [-0.21, 2.76, 7.93], [-2.24, 2.94, 9.81], [-2.24, 5.78, 10.01], [0.19, 6.08, 12.28], [-0.18, 2.79, 12.2], [-2.04, 2.99, 14.26], [-2.19, 5.79, 14.26], [0.26, 5.99, 16.35], [-0.17, 2.79, 16.35], [-2.04, 2.99, 18.44], [-2.19, 5.79, 18.44], [0.26, 5.99, 20.53], [-0.17, 2.79, 20.53], [-2.04, 2.99, 22.62], [-2.19, 5.79, 22.62], [0.22, 5.99, 24.62], [-0.08, 2.81, 24.68], [-2.26, 2.96, 26.94], [-2.17, 5.77, 27.14], [0.08, 6.24, 28.84], [-0.74, 2.73, 29.25], [-5.5, 5.75, 52.2], [-1.33, 9.59, 51.68], [2.91, 6.79, 51.67], [-1.3, 2.74, 52.52], [0.13, 8.68, 50.27], [-2.18, 3.23, 50.48], [-6.57, 6.41, 50.32], [-2.23, 5.6, 50.3], [-1.26, 2.67, 48.43], [3.17, 6.39, 48.43], [-0.96, 9.42, 48.41], [-5.48, 5.69, 48.41], [-2.22, 5.68, 46.53], [-0.05, 6.39, 46.52], [-2.34, 3.41, 46.54], [0.09, 8.67, 46.53], [-5.45, 5.67, 44.64], [-0.99, 9.39, 44.64], [3.2, 6.41, 44.63], [-1.28, 2.68, 44.64], [0.08, 8.68, 42.75], [-2.35, 3.39, 42.75], [-0.04, 6.41, 42.76], [-2.21, 5.67, 42.75], [-1.27, 2.67, 40.86], [3.19, 6.39, 40.87], [-0.98, 9.41, 40.86], [-5.46, 5.68, 40.86], [-2.22, 5.68, 38.97], [-0.05, 6.39, 38.97], [-2.34, 3.41, 38.98], [0.09, 8.67, 38.97], [-5.45, 5.67, 37.08], [0.89, 3.39, 37.09], [3.2, 6.41, 37.08], [-1.28, 2.68, 37.08], [0.09, 8.67, 35.26], [-2.36, 3.41, 35.21], [-0.03, 6.4, 35.19], [-2.21, 5.69, 35.17], [-1.27, 2.71, 33.34], [3.16, 6.44, 33.33], [0.91, 3.4, 33.33], [-5.42, 5.66, 33.34], [-2.37, 5.67, 31.23], [-0.28, 6.42, 31.41], [-2.28, 3.38, 31.38], [0.15, 8.64, 31.54], [0.98, 5.75, 52.2], [0.55, 3.59, 51.68], [-3.57, 6.79, 51.67], [-3.17, 8.74, 52.52], [2.01, 2.68, 50.27], [-4.06, 9.23, 50.48], [-0.09, 6.41, 50.32], [4.24, 5.6, 50.3], [-3.14, 8.68, 48.43], [-3.31, 6.39, 48.43], [0.92, 3.42, 48.41], [1.0, 5.69, 48.41], [4.26, 5.68, 46.53], [-6.53, 6.39, 46.52], [-4.22, 9.41, 46.54], [1.97, 2.67, 46.53], [1.03, 5.67, 44.64], [0.89, 3.39, 44.64], [-3.28, 6.41, 44.63], [-3.16, 8.68, 44.64], [1.96, 2.68, 42.75], [-4.23, 9.39, 42.75], [-6.52, 6.41, 42.76], [4.27, 5.67, 42.75], [-3.15, 8.67, 40.86], [-3.29, 6.39, 40.87], [0.9, 3.41, 40.86], [1.02, 5.68, 40.86], [4.26, 5.68, 38.97], [-6.53, 6.39, 38.97], [-4.22, 9.41, 38.98], [1.97, 2.67, 38.97], [1.03, 5.67, 37.08], [-0.99, 9.39, 37.09], [-3.28, 6.41, 37.08], [-3.16, 8.68, 37.08], [1.98, 2.69, 35.22], [-4.2, 9.39, 35.16], [-6.51, 6.42, 35.21], [4.27, 5.67, 35.18], [-3.13, 8.66, 33.26], [-3.24, 6.37, 33.22], [-0.94, 9.38, 33.36], [0.99, 5.69, 33.25], [4.16, 5.7, 31.4], [-6.82, 6.54, 31.85], [-4.29, 9.44, 31.44], [1.91, 2.7, 31.44]], "largest_force_eV_per_A": 0.03}, "notes_on_the_results": {"warnings": ["The comparison with measurements was made on an earlier build than this pair's runs, and wasn't repeated on theirs.", "The comparison with measurements had no search of the whole zone, and took every spin–orbit shift from r²SCAN, so it doesn't test how the edges of GeTe are found here."]}, "run_times": ["structure search with the learned potential PET-MAD and D3 (162 atoms): 228 s on 16 vCPUs (AMD EPYC).", "r²SCAN+rVV10 potentials and edges of a bulk crystal in our DFT code, 2 runs (2 to 8 atoms): 7 to 11 s each on 16 vCPUs (AMD EPYC).", "HSE06 band edges of a bulk crystal in our DFT code, 2 runs (2 to 8 atoms): 11 s each on 16 vCPUs (AMD EPYC).", "r²SCAN+rVV10 relaxation of a slab in our DFT code, 3 runs (66 to 162 atoms): 94 to 624 s each on 16 vCPUs (Intel Xeon).", "r²SCAN+rVV10 single point of a slab in our DFT code, 3 runs (66 to 162 atoms): 54 to 322 s each on 16 vCPUs (Intel Xeon).", "structure search with the learned potential PET-MAD and D3 (162 atoms): 214 s on 16 vCPUs (Intel Xeon).", "r²SCAN+rVV10 single point of a slab in our DFT code, 2 runs (162 atoms): 287 to 455 s each on 16 vCPUs (Intel Xeon).", "r²SCAN+rVV10 single point of a slab in our DFT code, 3 runs (66 to 96 atoms): 96 to 163 s each on 8 vCPUs (AMD EPYC, Intel Xeon).", "potentials and band edges of a bulk crystal in our DFT code, in r²SCAN+rVV10, 2 runs (2 to 8 atoms): 4 to 12 s each on 16 vCPUs (AMD EPYC, Intel Xeon).", "r²SCAN+rVV10 relaxation of a slab in our DFT code, 2 runs (96 to 162 atoms): 101 to 668 s each on 16 vCPUs (Intel Xeon).", "HSE06 band edges of GeTe, at listed points and over the zone, in our DFT code (2 atoms): 11 s on 16 vCPUs (AMD EPYC).", "HSE06 band edges of GeTe over the zone, without and with spin–orbit coupling, each started from r²SCAN, in our DFT code (2 atoms): 110 s on 16 vCPUs (Intel Xeon).", "HSE06 band edges of CuGaS₂, at listed points and over the zone, in our DFT code (8 atoms): 17 s on 16 vCPUs (Intel Xeon)."]}